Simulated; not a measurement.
{"formula": "RuNb3(PO4)6", "space_group": "R3", "property": "Bader charges", "method": {"name": "r²SCAN, with Bader's analysis of the density", "program": "our DFT code", "known_error": "In our tests on over 100 crystals, our DFT code's and VASP's mean charges of an element differed by 0.01 e in the median, and by about 0.3 e at most, in perchlorates, where our DFT code's match a calculation with all the electrons."}, "notes": ["A Bader charge is not an oxidation state: in a salt it's usually smaller, and in an alloy it also counts how the atoms share the space.", "Our own script averages the atoms' charges, and gives any maximum of the density on a bond between two like atoms of a non-metal or metalloid to those atoms.", "The remaining notes are on the crystal's structure and ground state.", "r²SCAN can choose the wrong magnetic order, or give one to a crystal that really has none."], "caution": "The crystal's structure or ground state is in some doubt; see the notes after the results.", "structure": {"cell": {"a": 8.594, "c": 22.335}, "sites": [["Ru", "3a", 0, 0, 0.0022], ["Nb", "3a", 0, 0, 0.2174], ["Nb", "3a", 0, 0, 0.4993], ["Nb", "3a", 0, 0, 0.714], ["P", "9b", 0.005, 0.2806, 0.1055], ["P", "9b", 0.0049, 0.7183, 0.6084], ["O", "9b", 0.0055, 0.8185, 0.5511], ["O", "9b", 0.0045, 0.8158, 0.2666], ["O", "9b", 0.0574, 0.2156, 0.7606], ["O", "9b", 0.0716, 0.2184, 0.0538], ["O", "9b", 0.1461, 0.4788, 0.1172], ["O", "9b", 0.1585, 0.4737, 0.8302], ["O", "9b", 0.1799, 0.7188, 0.3278], ["O", "9b", 0.1862, 0.7374, 0.6161]], "relaxed_in": "r²SCAN", "starting_structure": "a guess, made by putting other elements into another crystal's structure, and relaxing or resizing it with learned potentials"}, "values": {"mean_charges_e": {"Ru": 1.81, "Nb": 3.03, "P": 3.91, "O": -1.43}, "mean_basin_volumes_Å3": {"Ru": 11.9, "Nb": 8.8, "P": 2.8, "O": 16.2}}, "ground_state": {"method": "r²SCAN", "program": "our DFT code", "energy_above_hull_meV_per_atom": 0, "magnetic_order": "ferromagnetic", "kind_of_order_is_decided_in_this_method": false}, "notes_on_the_results": {"notes": ["The basins leave out 7% of the cell, where the density is under 0.001 electrons per bohr³.", "The remaining notes are on the crystal's structure and ground state.", "The magnetic order is undecided, since the lowest states are too close to rank with confidence. The spins lie 8.6 Å or more apart and hardly couple, so they would be paramagnetic at all but the lowest temperatures.", "Without a U, the gap in r²SCAN of a compound with moments on an open d shell can be several times too narrow.", "The ground state leaves out spin–orbit coupling, which is strong on Ru, and can change or remove the moments, and with them the order and any gap."]}, "run_times": {"this_property": ["Our DFT code, r²SCAN single point with Bader charges (34 atoms, 98 k-points, spin-polarised): 61 s on 16 vCPUs (AMD EPYC)."]}}